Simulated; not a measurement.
{"property": "ideal shear strength", "host": "AlP", "host_structure": "zinc-blende", "load": "shear on (1 1 1) along [1 -1 0]", "series": ["Ideal strengths of zinc-blende AlP", "The ideal strength of zinc-blende crystals in shear on (1 1 1) along [1 -1 0]"], "definition": "The crystal's (1 1 1) planes, whose normal is z, are sheared evenly towards [1 -1 0], which is x, with its atoms and the other five stresses relaxed. The ideal strength is the first peak of the true stress against the engineering strain, along a path that keeps the cell's periodicity and the symmetry that the load leaves. It is an upper bound for a crystal with no defects, and real ones usually fail far below it.", "method": "r²SCAN, PBEsol and RPBE each relaxed the crystal and followed its own path, in VASP 6.6.1 (a patched build), in a cell of 2 atoms with 5,832 k-points and Gaussian smearing of 0.1 eV. All values are from plane waves to 600 eV and the PAW datasets Al and P_h. Stresses were corrected for the basis's Pulay stress. An optimiser of ours relaxed whatever the load's symmetry leaves free, until what was left should change the stress by about 1% or 0.02 GPa, though a point, even the peak, can be some 6% high where the crystal is about to give way. The highest point was then nudged, within that symmetry, and relaxed again more tightly. A fall of under 2% or 0.03 GPa isn't counted as a peak. The peak is the highest calculated point, so its strain can be off by half a step, and its stress can be about 2% low. HSE06 is a single point at r²SCAN's peak, on 125 k-points. Its stress is the slope of its energy along that path, with r²SCAN's change to the finer mesh added, so it only estimates its own peak. The runs had no spin, and at the highest stress a start from parallel moments found no lower state. r²SCAN's path was tested near its highest stress, and further back if it was unstable there. The test took the phonons by finite displacements (Phonopy), at the 16 wavevectors of a supercell of 32 atoms with 64 k-points, and long waves in every direction from the elastic constants under that stress. It misses instabilities at other wavevectors, and any that has healed by that strain. Wavevectors are in the conventional cell's reciprocal vectors. Gaps are those on the k-mesh. There is no spin–orbit coupling, zero-point motion or temperature.", "known_errors": "On the cases calculated so far, the main method missed its check against published measurements, most of them taken from abstracts or at second hand: a crystal's lowest limit in shear differed from the stress at an indenter's first pop-in by 38% (1.9 GPa) at the median of 22 crystals, and was the higher in 12, and the order was right in 83% of the pairs whose measurements differ by over 30%. In a sample of cases, a finer k-mesh with less smearing moved most peaks by under 1%, but several metals' by up to 7%. Where a curve pauses, the mesh can also decide whether that pause counts as the first peak, and so change the value severalfold. Single points in a second code, our DFT code, on the same structures gave most peak stresses within 2%, and all over 1 GPa within 6%. Where PBEsol's peak was estimated in the same way as HSE06's, as a test, it missed that functional's own by 1% at the median, but by over 10% in a few cases.", "peak_stress_GPa": {"r2SCAN": 8.93, "PBEsol": 6.55, "RPBE": 7.73, "HSE06": 8.7}, "agreement": "The methods span 2.38 GPa, or 30% of their mean size.", "strain_at_the_peak_percent": {"r2SCAN": 35.0, "PBEsol": 28.0, "RPBE": 31.5}, "how_the_path_ends": {"r2SCAN, PBEsol and RPBE": "The stress passes through a smooth peak."}, "earlier_instability": "In r²SCAN no tested phonon or long wave is clearly unstable at a strain of 31.5%, where the stress is 99% of its highest.", "peak_stress_over_modulus_under_this_load_r2SCAN": 0.213, "unstrained_crystal": {"space_group": "F-43m (216)", "conventional_cell_to_which_the_indices_refer": {"r2SCAN": {"a_ang": 5.474}, "PBEsol": {"a_ang": 5.472}, "RPBE": {"a_ang": 5.54}}, "modulus_under_this_load_from_the_elastic_constants_r2SCAN_GPa": 42, "the_same_from_a_parabola_through_the_path's_first_three_points_r2SCAN_GPa": 42, "structure_r2SCAN": {"cell_ang": [[-1.935, -1.117, 3.16], [1.935, -1.117, 3.16], [0.0, 2.235, 3.16]], "atoms_ang": ["Al 0.000 0.000 0.000", "P 0.000 0.000 2.370"]}}, "path_r2SCAN": {"columns": ["strain_percent", "stress_GPa", "energy_meV_per_atom", "volume_change_percent", "strain_along_z_percent", "the_Al–P_bond_that_stretches_most_ang", "gap_eV"], "rows": ["0.0 | 0.0 | 0.0 | 0.0 | 0.0 | 2.37 | 1.92", "1.4 | 0.59 | 0.5 | 0.0 | 0.0 | 2.37 | 1.84", "3.5 | 1.46 | 3.3 | 0.0 | 0.0 | 2.371 | 1.72", "7.0 | 2.86 | 13.0 | -0.2 | 0.0 | 2.374 | 1.51", "10.5 | 4.16 | 29.0 | -0.4 | 0.1 | 2.379 | 1.28", "14.0 | 5.31 | 50.7 | -0.7 | 0.1 | 2.385 | 1.04", "17.5 | 6.31 | 77.6 | -1.1 | 0.0 | 2.392 | 0.8", "21.0 | 7.15 | 109.0 | -1.7 | -0.1 | 2.401 | 0.55", "24.5 | 7.84 | 144.6 | -2.4 | -0.4 | 2.411 | 0.29", "28.0 | 8.43 | 183.3 | -3.3 | -0.7 | 2.422 | 0.02", "31.5 | 8.84 | 224.2 | -4.2 | -1.0 | 2.433 | 0.0", "35.0 | 8.93 | 266.3 | -5.4 | -1.4 | 2.444 | 0.0", "38.5 | 8.63 | 307.6 | -6.8 | -2.0 | 2.454 | 0.0"]}, "tests_of_stability_r2SCAN": {"columns": ["strain_percent", "lowest_phonon", "stiffness_of_the_softest_long_wave_GPa"], "rows": ["31.5 | 3.07 THz at q = (0, 0.5, -0.5) | 4.7"]}, "path_PBEsol_strain_percent_and_stress_GPa": "0.0 0.0; 1.4 0.51; 3.5 1.28; 7.0 2.49; 10.5 3.59; 14.0 4.55; 17.5 5.34; 21.0 5.97; 24.5 6.39; 28.0 6.55; 31.5 6.48; 35.0 6.15", "path_RPBE_strain_percent_and_stress_GPa": "0.0 0.0; 1.4 0.54; 3.5 1.34; 7.0 2.63; 10.5 3.82; 14.0 4.89; 17.5 5.8; 21.0 6.54; 24.5 7.15; 28.0 7.59; 31.5 7.73; 35.0 7.61; 38.5 7.09", "at_the_highest_stress_r2SCAN": {"space_group": "P1 (1)", "stresses_xx_yy_zz_yz_xz_xy_GPa_tension_positive": [0.0, -0.02, 0.01, 0.0, 8.93, 0.0], "bonds_in_the_cell_with_their_lengths_unstrained_and_here_ang": ["1 Al–P: 2.37 to 2.44", "1 Al–P: 2.37 to 2.43", "1 Al–P: 2.37 to 2.36", "1 Al–P: 2.37 to 2.34"], "structure": {"cell_ang": [[-0.825, -1.575, 3.115], [2.827, -1.575, 3.115], [1.317, 1.834, 3.115]], "atoms_ang": ["Al -0.055 -0.002 0.052", "P 0.885 -0.328 2.284"]}}, "gaps_there_on_HSE06's_mesh_eV": {"HSE06": 0.0, "r2SCAN": 0.0}, "run_times": ["r²SCAN relaxation of the crystal, in VASP (2 atoms): 135 s on 16 vCPUs (AMD EPYC).", "r²SCAN relaxations along the path, in VASP, 4 runs (2 atoms): 1,006 to 1,459 s each on 16 vCPUs (AMD EPYC, Intel Xeon).", "r²SCAN single point at the peak, and a trial of moments, in VASP (2 atoms): 1,068 s on 16 vCPUs (Intel Xeon).", "HSE06 single point at the peak, in VASP (2 atoms): 60 s on 32 vCPUs (AMD EPYC).", "r²SCAN single point at the peak, in VASP (2 atoms): 16 s on 16 vCPUs (AMD EPYC).", "r²SCAN phonons and stiffness of the unstrained crystal, in VASP (32 atoms): 1,098 s on 32 vCPUs (AMD EPYC).", "r²SCAN phonons and stiffness of the strained crystal, in VASP (32 atoms): 3,464 s on 32 vCPUs (Intel Xeon).", "PBEsol relaxation of the crystal, in VASP (2 atoms): 14 s on 16 vCPUs (Intel Xeon).", "PBEsol relaxations along the path, in VASP (2 atoms): 1,000 s on 16 vCPUs (AMD EPYC).", "RPBE relaxation of the crystal, in VASP (2 atoms): 14 s on 16 vCPUs (Intel Xeon).", "RPBE relaxations along the path, in VASP (2 atoms): 1,273 s on 16 vCPUs (Intel Xeon)."]}